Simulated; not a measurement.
{"series": "Adsorption of H2S on F-ended (0001) faces of semiconductors", "what_changes": "the compound", "about": "These values are gathered from the members' own records, and the series may have further members that aren't given here. A pair of members is compared in the methods that have both. The methods disagree on it if two put it in opposite orders, each by more than any stated margin, and it's otherwise too close to tell if one is within that margin. Signs are counted likewise. A percentage is null where the mean size is within the margin. Agreement between methods doesn't show that they're right.", "quantities": [{"quantity": "adsorption energy, in eV", "methods_and_checks": ["Plane-wave PAW DFT, with one adsorbate in a periodic slab's cell. A learned potential proposed the poses, r²SCAN+rVV10 relaxed the best, and the other functionals took its lowest structure, which they relaxed again on metals and left as it was elsewhere, so another form may be lower in them. Each value is for the lowest structure found in which the adsorbate stays whole, counted from the clean slab and the free adsorbate, and is negative for binding. A member that reacted in every start, or in effect in its lowest structure, is missing. Reactions weren't searched for and no barrier was calculated, so a member with no remark on a lower product may be only metastable too. Members can also differ in their cell, as each one's coverage shows, and unlike surfaces in their slab's thickness and in how fully they're ended."], "members": [{"member": "AlN(0001), with three F for every four top Al atoms", "note": "1.0 per nm²; S bonded to the surface's Al at 2.38 Å, hydrogen-bonded, with 4 Al–F bonds of the slab opened; its class is unchecked against measurements", "r²SCAN+rVV10": -1.82, "rev-vdW-DF2": -1.58, "RPBE-D3": -1.73, "HSE06-D3": -1.92, "ωB97M-V": -1.63}, {"member": "GaN(0001), with three F for every four top Ga atoms", "note": "1.0 per nm²; S bonded to the surface's Ga at 2.37 Å, hydrogen-bonded, with 2 Ga–F bonds of the slab opened; its class is unchecked against measurements", "r²SCAN+rVV10": -1.59, "rev-vdW-DF2": -1.42, "RPBE-D3": -1.46, "HSE06-D3": -1.68, "ωB97M-V": -1.48}, {"member": "fluorinated wurtzite ZnO(0001), with 5.6 bridging F per nm²", "note": "0.9 per nm²; S bonded to the surface's Zn at 2.46 Å, hydrogen-bonded; the search also met a lower product of a reaction, at -1.06 eV in r²SCAN+rVV10; its class is unchecked against measurements", "r²SCAN+rVV10": -0.82, "rev-vdW-DF2": -0.74, "RPBE-D3": -0.84, "HSE06-D3": -0.81, "ωB97M-V": -0.74}], "agreement": {"margin": 0.05, "all methods": {"on_each_member's_sign": {"agree": 3, "disagree": 0}, "on_each_pair's_order": {"agree": 3, "disagree": 0}}, "rev-vdW-DF2 against r²SCAN+rVV10": {"on_each_member's_sign": {"agree": 3, "disagree": 0}, "on_each_pair's_order": {"agree": 3, "disagree": 0}, "mean_difference": 0.163, "mean_absolute_difference_as_percent_of_the_mean_size": 11.6, "mean_absolute_difference_in_changes_between_members_as_percent_of_their_mean_size": 16.0}, "RPBE-D3 against r²SCAN+rVV10": {"on_each_member's_sign": {"agree": 3, "disagree": 0}, "on_each_pair's_order": {"agree": 3, "disagree": 0}, "mean_difference": 0.0667, "mean_absolute_difference_as_percent_of_the_mean_size": 5.7, "mean_absolute_difference_in_changes_between_members_as_percent_of_their_mean_size": 15.0}, "HSE06-D3 against r²SCAN+rVV10": {"on_each_member's_sign": {"agree": 3, "disagree": 0}, "on_each_pair's_order": {"agree": 3, "disagree": 0}, "mean_difference": -0.06, "mean_absolute_difference_as_percent_of_the_mean_size": 4.7, "mean_absolute_difference_in_changes_between_members_as_percent_of_their_mean_size": 11.0}, "ωB97M-V against r²SCAN+rVV10": {"on_each_member's_sign": {"agree": 3, "disagree": 0}, "on_each_pair's_order": {"agree": 3, "disagree": 0}, "mean_difference": 0.127, "mean_absolute_difference_as_percent_of_the_mean_size": 9.0, "mean_absolute_difference_in_changes_between_members_as_percent_of_their_mean_size": 11.0}}}]}